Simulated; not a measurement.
{"material": "Fd-3m HfMo₂(100) on Pbca ZnAs(100)", "family": "metals on semiconductors and insulators", "design": {"substrate": "ZnAs", "film": "HfMo2", "fit": 1}, "method": "One abrupt interface between two stoichiometric slabs in vacuum, at 0 K, with the film strained to the substrate. Indices are on the axes of each space group's standard setting. Each crystal was relaxed beforehand in r²SCAN+rVV10 in VASP. The learned potential PET-MAD ranked its faces and endings, and with D3 chose the arrangement, and but for magnetic metals and some other magnets set the film's thinning and inner displacements and each slab's far face, which DFT holds as they are. r²SCAN+rVV10 in our DFT code (PAW, 480 eV, dipole correction) relaxed up to 6 Å on each side of the interface, and the same atoms of each slab alone, for up to three pairs of endings. The values are those of the pair with the highest work of separation less the cost of its two cuts, which is the potential's less what the bare slabs gain in DFT. Band edges are those of the unstrained bulk crystals in HSE06, plus any spin–orbit shift, lined up by the atoms' potentials in each slab's middle, and followed to the interface along any field there. The spin–orbit shifts of ZnAs are from r²SCAN in VASP.", "check_against_measurements": {"summary": "The barriers were compared with published measurements on 249 pairs, whatever face was measured and with a pair's two barriers related by its measured gap, and were 0.45 eV off for electrons and 0.53 for holes (root mean square), with the largest misses on wide gaps. Their differences between two substrates under one metal beat predicting none, though for electrons only narrowly without the gaps of over 5 eV, but those between two metals on one substrate didn't: they were 0.44 eV off against 0.38, though 70% of those measured at 0.2 eV or more had the right sign. The works were compared with those of 62 pairs, mostly from liquid drops on ceramics or glass and then raised by 28% (the median by which the solid metals' calculated surface energies exceed their liquids' measured surface tensions), and were 0.76 J/m² too high on average, most of all on nitrides, SiC and diamond, and their differences were worse than predicting none (1.04 against 0.54 J/m²). The dipole is unchecked. Where two metals' barriers were calculated to differ by 0.65 eV or more, the measured difference was typically a third of that, so a ranking of metals is the calculation's, and may not hold in real contacts. The 25 electron barriers that were calculated at 0.6 eV or less, with 1.5 eV or more for holes, were 0.5 eV too low on average. About a fifth of the library was added after this comparison: most of its magnets, ordered alloys and semimetals, every crystal of over 24 atoms, and those with Pr, Nd or a noble gas. Eleven electron barriers with those metals, seven of them Cr's, were then 0.77 eV off, or 0.43 without Cr on BN, which was 2.2 eV too low. Three more were stopped unfinished.", "properties": {"electron barrier": {"bar": "missed, with an error in a change of substrate of 0.63 eV, against a bar of 0.40 and 1.31 for predicting no change", "least_change_taken_as_resolved": "0.65 eV"}, "hole barrier": {"bar": "missed, with an error in a change of substrate of 0.80 eV, against a bar of 0.40 and 1.71 for predicting no change", "least_change_taken_as_resolved": "0.8 eV"}}, "failed": {"a barrier's change between two metals on one substrate": "an error of 0.44 eV, against a bar of 0.40 and 0.38 for predicting no change", "work of separation": "an error in a change of 1.04 J/m², against a bar of 0.45 and 0.54 for predicting no change"}}, "known_limit": "Against measurements of liquid metals on crystals with a gap, this method's works of separation did worse than predicting no change. They are those of ideal, clean faces, and can be many times the measured ones, above all on diamond, SiC and nitrides.", "warnings": ["Nothing tests how far the two crystals would react in time, or whether this interface could be grown. Other faces, endings or oxygen contents can give very different values."], "caution": "Some of these results are doubtful; see the notes after them.", "substrate": {"formula": "ZnAs", "space_group": "Pbca", "lattice_lengths_A": [5.661, 7.215, 7.531], "face": "(100)", "cells_in_the_ending": 1, "outer_planes_before_relaxing": "As₂, Zn₂ at 0.6 Å, Zn₂ at 1.0 Å, As₂ at 1.6 Å", "on_the_relaxed_bare_face": "each element's outermost atom lies at a depth of 0.0 Å for As and 1.1 Å for Zn", "hse06_gap_eV": 0.91, "r2scan_rvv10_gap_without_spin_orbit_coupling_eV": 0.78, "spin_orbit_coupling_included": true, "bare_ionisation_energy_eV": 5.19, "bare_electron_affinity_eV": 4.28}, "film": {"formula": "HfMo2", "space_group": "Fd-3m", "lattice_lengths_A": [7.535, 7.535, 7.535], "face": "(100)", "cells_in_the_ending": 1, "outer_planes_before_relaxing": "Hf, Mo₂ at 0.9 Å, Hf at 1.9 Å, Mo₂ at 2.8 Å", "on_the_relaxed_bare_face": "each element's outermost atom lies at a depth of 0.0 Å for Hf and 0.7 Å for Mo", "note": "The lattice lengths are the unstrained crystal's, and the bare levels the strained film's.", "bare_work_function_eV": 3.84}, "fit": "2 cells of HfMo₂(100) on 1 of ZnAs(100), with [010] along [010], in 54.3 Å² and 106 atoms; the film is strained by −0.1% and −4.2% in the plane and +2.4% along its normal", "values": {"electron_barrier_eV": 1.05, "hole_barrier_eV": -0.14, "work_of_separation_J_per_m2": 3.69, "shortest_distance_across_A": 2.48, "interface_dipole_eV": -1.49}, "standard_errors": {"work_of_separation_J_per_m2": 0.11, "electron_barrier_eV": 0.35, "hole_barrier_eV": 0.35, "interface_dipole_eV": 0.35, "shortest_distance_across_A": 0.02}, "definitions": {"electron_barrier_eV": "The substrate's conduction edge less the Fermi level.", "hole_barrier_eV": "The Fermi level less the substrate's valence edge.", "work_of_separation_J_per_m2": "The energy to part the interface into two relaxed slabs, with the film still strained.", "shortest_distance_across_A": "The shortest distance between an atom of the substrate and one of the film.", "interface_dipole_eV": "How far joining raises the film's levels against the substrate's, from where a common vacuum level puts them.", "standard_errors": "Rough allowances for tied endings, a field in a slab, charge in r²SCAN's bands or a semimetal's gap on the k-mesh. They aren't statistical, and leave out the method's own error."}, "search": ["the learned potential PET-MAD, with D3's dispersion, relaxed 32 placings of 3 pairs of endings, and has a work of separation of 3.60 J/m² for this one", "ZnAs ends, before relaxing and in one cell of its face, in As₂, Zn₂ at 0.6 Å, Zn₂ at 1.0 Å, As₂ at 1.6 Å", "HfMo₂ ends, before relaxing and in one cell of its face, in Hf, Mo₂ at 0.9 Å, Hf at 1.9 Å, Mo₂ at 2.8 Å"], "other_endings": ["in the same DFT with HfMo₂ ending in Mo, Hf at 0.9 Å, Mo₂ at 1.9 Å, Hf at 2.8 Å (the cut goes through a plane of Mo₂, and leaves it partly filled, with Mo), which ranks 0.07 J/m² behind: electron barrier 0.48 eV, hole barrier 0.42 eV, dipole −0.91 eV and work of separation 3.91 J/m², with a bare work function of 3.86 eV for HfMo₂ and Mo–As nearest across (its joined cell's furthest atom, of Mo, moved 2.74 Å; less sure, for a rearranged joined cell, a rearranged bare slab and the start of a reaction or of mixing)", "in the same DFT with HfMo₂ ending in Mo₂, Hf at 0.9 Å, Mo₂ at 1.9 Å, Hf at 2.8 Å, which ranks 0.50 J/m² behind: electron barrier 0.68 eV, hole barrier 0.23 eV, dipole −1.19 eV and work of separation 3.19 J/m², with a bare work function of 3.77 eV for HfMo₂ and Mo–As nearest across (its joined cell's furthest atom, of Zn, moved 2.62 Å; less sure, for a rearranged joined cell)", "another pair of endings ties with the first, in this ranking or in the potential's alone, so its values could have come first"], "bonding": "shortest distance across 2.48 Å (Mo–As, the film's atom first); contacts within 1.17 times their covalent radii and 0.7 Å of both atoms' shortest: Mo–As 7.4 per nm² at 2.48–2.60 Å, Hf–As 14.7 per nm² at 2.64–2.92 Å, Mo–Zn 14.7 per nm² at 2.64–2.93 Å, Hf–Zn 12.9 per nm² at 2.96–3.26 Å", "structure": {"cell_A": [[7.215, 0.0, 0.0], [0.0, 7.531, 0.0], [0.0, 0.0, 48.0]], "symbols": "As As Zn Zn Zn Zn As As As As Zn Zn Zn Zn As As As As Zn Zn Zn Zn As As As As Zn Zn Zn Zn As As As As Zn Zn Zn Zn As As As As Zn Zn Zn Zn As As As As Zn Zn Zn Zn As As As As Zn Zn Zn Zn As As Mo Mo Hf Mo Mo Hf Mo Mo Hf Mo Mo Hf Mo Mo Hf Mo Mo Hf Mo Mo Hf Mo Mo Hf Mo Mo Hf Mo Mo Hf Mo Mo Hf Mo Mo Hf Mo Mo Hf Mo Mo Hf", "substrate_atoms": 64, "positions_from_the_learned_potential_A": [[4.18, 4.56, 6.61], [6.65, 0.8, 6.61], [0.92, 2.31, 7.71], [2.69, 6.08, 7.7], [6.12, 4.93, 8.01], [4.72, 1.16, 8.02], [3.15, 3.08, 8.28], [0.46, 6.85, 8.28], [4.13, 6.82, 9.66], [6.7, 3.06, 9.67], [0.83, 0.99, 10.29], [2.78, 4.75, 10.29], [6.38, 6.52, 10.62], [4.44, 2.76, 10.62], [3.08, 0.78, 11.26], [0.54, 4.55, 11.26], [4.14, 4.53, 12.5], [6.68, 0.76, 12.5], [0.84, 2.76, 13.05], [2.77, 6.53, 13.05], [6.38, 4.77, 13.49], [4.44, 1.0, 13.49], [3.07, 3.0, 14.05], [0.53, 6.77, 14.05], [4.14, 6.77, 15.33], [6.68, 3.0, 15.33], [0.84, 1.0, 15.88], [2.77, 4.77, 15.88], [6.38, 6.53, 16.32], [4.44, 2.76, 16.32], [3.07, 0.76, 16.88], [0.53, 4.53, 16.88], [4.14, 4.53, 18.16], [6.68, 0.76, 18.16], [0.84, 2.76, 18.71], [2.77, 6.53, 18.71], [6.38, 4.77, 19.15], [4.44, 1.0, 19.15], [3.07, 3.0, 19.71], [0.53, 6.77, 19.71], [4.14, 6.77, 20.99], [6.68, 3.0, 20.99], [0.84, 1.0, 21.54], [2.77, 4.77, 21.54], [6.38, 6.53, 21.98], [4.44, 2.76, 21.98], [3.07, 0.76, 22.54], [0.53, 4.53, 22.54], [4.12, 4.5, 23.77], [6.73, 0.73, 23.85], [0.79, 2.81, 24.29], [2.83, 6.59, 24.31], [6.03, 5.07, 25.24], [4.57, 1.27, 25.02], [2.96, 3.12, 25.39], [0.65, 6.69, 25.37], [4.34, 6.64, 26.35], [6.64, 2.9, 26.48], [1.16, 7.29, 27.71], [2.53, 4.6, 27.4], [5.82, 0.78, 27.53], [4.85, 3.57, 28.03], [2.83, 1.52, 28.42], [6.52, 5.36, 28.49], [6.61, 3.76, 41.38], [1.34, 1.55, 41.39], [0.36, 6.43, 40.48], [1.25, 3.6, 39.59], [6.67, 1.7, 39.59], [5.77, 4.54, 38.61], [3.06, 3.59, 37.66], [1.26, 5.48, 37.65], [0.36, 2.65, 36.69], [4.86, 3.59, 35.74], [6.67, 5.47, 35.74], [2.16, 4.53, 34.78], [6.67, 3.59, 33.82], [1.25, 1.7, 33.83], [0.36, 6.41, 32.87], [1.26, 3.6, 31.91], [6.69, 1.72, 31.91], [5.76, 4.51, 31.01], [3.06, 3.6, 29.94], [1.34, 5.51, 29.9], [0.35, 2.67, 29.03], [3.01, 7.52, 41.38], [4.95, 5.31, 41.39], [3.97, 2.66, 40.48], [4.86, 7.36, 39.59], [3.07, 5.47, 39.59], [2.16, 0.77, 38.61], [6.66, 7.35, 37.66], [4.87, 1.72, 37.65], [3.96, 6.42, 36.69], [1.26, 7.36, 35.74], [3.06, 1.71, 35.74], [5.77, 0.77, 34.78], [3.06, 7.35, 33.83], [4.86, 5.47, 33.82], [3.96, 2.65, 32.88], [4.87, 7.35, 31.93], [3.07, 5.49, 31.89], [2.16, 0.76, 31.03], [6.71, 7.41, 29.98], [4.86, 1.72, 30.01], [4.01, 6.49, 29.02]], "relaxed_positions_A": [[4.18, 4.56, 6.61], [6.65, 0.8, 6.61], [0.92, 2.31, 7.71], [2.69, 6.08, 7.7], [6.12, 4.93, 8.01], [4.72, 1.16, 8.02], [3.15, 3.08, 8.28], [0.46, 6.85, 8.28], [4.13, 6.82, 9.66], [6.7, 3.06, 9.67], [0.83, 0.99, 10.29], [2.78, 4.75, 10.29], [6.38, 6.52, 10.62], [4.44, 2.76, 10.62], [3.08, 0.78, 11.26], [0.54, 4.55, 11.26], [4.14, 4.53, 12.5], [6.68, 0.76, 12.5], [0.84, 2.76, 13.05], [2.77, 6.53, 13.05], [6.38, 4.77, 13.49], [4.44, 1.0, 13.49], [3.07, 3.0, 14.05], [0.53, 6.77, 14.05], [4.14, 6.77, 15.33], [6.68, 3.0, 15.33], [0.84, 1.0, 15.88], [2.77, 4.77, 15.88], [6.38, 6.53, 16.32], [4.44, 2.76, 16.32], [3.07, 0.76, 16.88], [0.53, 4.53, 16.88], [4.14, 4.53, 18.16], [6.68, 0.76, 18.16], [0.84, 2.76, 18.71], [2.77, 6.53, 18.71], [6.38, 4.77, 19.15], [4.44, 1.0, 19.15], [3.07, 3.0, 19.71], [0.53, 6.77, 19.71], [4.14, 6.77, 20.99], [6.68, 3.0, 20.99], [0.84, 1.0, 21.54], [2.77, 4.77, 21.54], [6.38, 6.53, 21.98], [4.44, 2.76, 21.98], [3.07, 0.76, 22.54], [0.53, 4.53, 22.54], [4.1, 4.5, 23.82], [6.7, 0.74, 23.85], [0.77, 2.83, 24.29], [2.77, 6.56, 24.28], [6.06, 4.98, 25.22], [4.5, 1.21, 24.94], [2.94, 3.09, 25.41], [0.57, 6.7, 25.37], [4.21, 6.68, 26.4], [6.7, 2.86, 26.55], [1.25, 7.21, 27.72], [2.49, 4.54, 27.43], [5.91, 0.71, 27.51], [4.85, 3.6, 27.98], [2.82, 1.48, 28.48], [6.53, 5.34, 28.54], [6.67, 3.78, 41.45], [1.4, 1.57, 41.47], [0.42, 6.45, 40.55], [1.31, 3.62, 39.66], [6.73, 1.72, 39.66], [5.83, 4.56, 38.68], [3.12, 3.61, 37.73], [1.32, 5.5, 37.73], [0.41, 2.67, 36.76], [4.92, 3.61, 35.81], [6.72, 5.5, 35.81], [2.22, 4.55, 34.85], [6.73, 3.62, 33.88], [1.31, 1.73, 33.88], [0.42, 6.43, 32.9], [1.33, 3.62, 31.94], [6.74, 1.74, 31.95], [5.82, 4.53, 31.06], [3.12, 3.59, 29.97], [1.36, 5.52, 29.95], [0.38, 2.68, 29.08], [3.06, 7.54, 41.45], [5.01, 5.33, 41.47], [4.03, 2.68, 40.55], [4.92, 7.39, 39.66], [3.12, 5.49, 39.66], [2.22, 0.79, 38.68], [6.72, 7.37, 37.73], [4.93, 1.74, 37.73], [4.02, 6.44, 36.76], [1.31, 7.38, 35.81], [3.12, 1.73, 35.81], [5.82, 0.79, 34.85], [3.13, 7.37, 33.89], [4.92, 5.49, 33.88], [4.02, 2.67, 32.9], [4.93, 7.38, 31.94], [3.13, 5.5, 31.91], [2.22, 0.78, 31.09], [6.77, 7.38, 30.04], [4.9, 1.74, 30.0], [4.05, 6.48, 29.03]], "largest_force_eV_per_A": 0.041}, "notes_on_the_results": {"warnings": ["The Fermi level has reached r²SCAN's own valence band, whose carriers hold it back, so the barriers are less sure. The edges are read just behind the relaxed atoms.", "A negative barrier's size isn't reliable, since the edges were corrected after the charge had settled, and the k-mesh misses the band's extremum. It means that there is little or no barrier, and that the other is about the gap.", "The joined cell has rearranged, moving an atom of Zn in ZnAs by 1.8 Å, and another search could end elsewhere.", "The comparison with measurements had no search of the whole zone, and took every spin–orbit shift from r²SCAN, so it doesn't test how the edges of ZnAs are found here."]}, "run_times": ["structure search with the learned potential PET-MAD and D3 (106 atoms): 439 s on 16 vCPUs (AMD EPYC).", "r²SCAN+rVV10 potentials and edges of a bulk crystal in our DFT code (16 atoms): 7 s on 16 vCPUs (AMD EPYC).", "HSE06 band edges of a bulk crystal in our DFT code (16 atoms): 13 s on 16 vCPUs (AMD EPYC).", "r²SCAN+rVV10 relaxation of a slab in our DFT code, 8 runs (42 to 106 atoms): 81 to 1,482 s each on 16 vCPUs (Intel Xeon).", "r²SCAN+rVV10 single point of a slab in our DFT code, 7 runs (42 to 106 atoms): 66 to 646 s each on 16 vCPUs (AMD EPYC, Intel Xeon).", "HSE06 band edges of ZnAs, at listed points and over the zone, in our DFT code (16 atoms): 15 s on 16 vCPUs (AMD EPYC)."]}